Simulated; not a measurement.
{"material": "Pnma SnSe(100) on F-43m ZnSe(110)", "family": "junctions of semiconductors and insulators", "design": {"substrate": "ZnSe", "film": "SnSe", "fit": 1}, "method": "One abrupt interface between two stoichiometric slabs in vacuum, at 0 K, with the film strained to the substrate. Indices are on the axes of each space group's standard setting. Each crystal was relaxed beforehand in r²SCAN+rVV10 in VASP. The learned potential PET-MAD ranked its faces and endings, and with D3 chose the arrangement, and but for magnetic metals and some other magnets set the film's thinning and inner displacements and each slab's far face, which DFT holds as they are. r²SCAN+rVV10 in our DFT code (PAW, 480 eV, dipole correction) relaxed up to 6 Å on each side of the interface, and the same atoms of each slab alone, for up to three pairs of endings. The values are those of the pair with the highest work of separation less the cost of its two cuts, which is the potential's less what the bare slabs gain in DFT. Band edges are those of the unstrained bulk crystals in HSE06, plus any spin–orbit shift from r²SCAN in VASP, lined up by the atoms' potentials in each slab's middle, and followed to the interface along any field there.", "check_against_measurements": {"summary": "The valence offsets were compared with published measurements on 103 pairs, whatever face was measured, and the conduction offsets on 40, many of them derived from measured gaps. They were 0.91 and 0.93 eV off (root mean square). Half of the valence offsets were within 0.38 eV, but 19 missed by over 1 eV, and the worst by 3.9 eV. Sorted afterwards, those with a face that is said to be made neutral by a partly filled plane, or with a warning of a field, did no better than predicting no change, and those with a gap of over 6 eV were about 1.2 eV off. The work and the dipole are unchecked. About a fifth of the library was added after this comparison: most of its magnets, ordered alloys and semimetals, every crystal of over 24 atoms, and those with Pr, Nd or a noble gas.", "properties": {"valence offset": {"bar": "missed, with a mean error in a change of 0.92 eV, against a bar of 0.35 and 1.76 for predicting no change", "least_change_taken_as_resolved": "0.95 eV"}, "conduction offset": {"bar": "missed, with a mean error in a change of 0.70 eV, against a bar of 0.35 and 1.42 for predicting no change", "least_change_taken_as_resolved": "0.95 eV"}}}, "known_limit": "Our DFT code often warns that a k-mesh, which is shifted off Γ, lacks the crystal's symmetry. For 107 bulk crystals with that warning, the HSE06 gaps were within 0.1 eV of VASP's. Its effect on the slabs is untested.", "warnings": ["Nothing tests how far the two crystals would react in time, or whether this interface could be grown. Other faces, endings or oxygen contents can give very different values."], "substrate": {"formula": "ZnSe", "space_group": "F-43m", "lattice_lengths_A": [5.645, 5.645, 5.645], "face": "(110)", "cells_in_the_ending": 1, "outer_planes_before_relaxing": "ZnSe, ZnSe at 2.0 Å", "on_the_relaxed_bare_face": "each element's outermost atom lies at a depth of 0.0 Å for Se and 0.6 Å for Zn", "hse06_gap_eV": 2.34, "r2scan_rvv10_gap_without_spin_orbit_coupling_eV": 1.87, "spin_orbit_coupling_included": true, "bare_ionisation_energy_eV": 6.18, "bare_electron_affinity_eV": 3.84}, "film": {"formula": "SnSe", "space_group": "Pnma", "lattice_lengths_A": [11.486, 4.112, 4.608], "face": "(100)", "cells_in_the_ending": 1, "outer_planes_before_relaxing": "Sn, Se at 0.3 Å, Se at 2.7 Å", "on_the_relaxed_bare_face": "each element's outermost atom lies at a depth of 0.0 Å for Sn and 0.3 Å for Se", "note": "The lattice lengths are the unstrained crystal's, and the bare levels the strained film's.", "hse06_gap_eV": 0.98, "r2scan_rvv10_gap_without_spin_orbit_coupling_eV": 0.84, "spin_orbit_coupling_included": true, "bare_ionisation_energy_eV": 4.7, "bare_electron_affinity_eV": 3.72}, "fit": "6 cells of SnSe(100) on 5 of ZnSe(110), with [02-1] along [1-11], in 112.7 Å² and 196 atoms; the film is strained by +4.2% and −4.9% in the plane and +0.6% along its normal", "values": {"valence_offset_eV": 1.41, "conduction_offset_eV": 0.05, "work_of_separation_J_per_m2": 0.26, "shortest_distance_across_A": 3.27, "interface_dipole_eV": -0.07, "alignment": "between types I and II, as the two conduction edges are nearly level"}, "standard_errors": {}, "definitions": {"valence_offset_eV": "The film's valence edge less the substrate's.", "conduction_offset_eV": "The film's conduction edge less the substrate's.", "work_of_separation_J_per_m2": "The energy to part the interface into two relaxed slabs, with the film still strained.", "shortest_distance_across_A": "The shortest distance between an atom of the substrate and one of the film.", "interface_dipole_eV": "How far joining raises the film's levels against the substrate's, from where a common vacuum level puts them."}, "search": ["the learned potential PET-MAD, with D3's dispersion, relaxed 32 placings, and has a work of separation of 0.29 J/m² for this one", "ZnSe ends, before relaxing and in one cell of its face, in ZnSe, ZnSe at 2.0 Å", "SnSe ends, before relaxing and in one cell of its face, in Sn, Se at 0.3 Å, Se at 2.7 Å"], "other_endings": [], "bonding": "shortest distance across 3.27 Å (Sn–Se, the film's atom first); contacts within 1.17 times their covalent radii and 0.7 Å of both atoms' shortest: none", "structure": {"cell_A": [[-7.983, 5.645, 0.0], [-3.991, -11.289, 0.0], [0.0, 0.0, 56.0]], "symbols": "Zn Se Zn Se Zn Se Zn Se Zn Se Zn Se Zn Se Zn Se Zn Se Zn Se Zn Se Zn Se Zn Se Zn Se Zn Se Zn Se Zn Se Zn Se Zn Se Zn Se Zn Se Zn Se Zn Se Zn Se Zn Se Zn Se Zn Se Zn Se Zn Se Zn Se Zn Se Zn Se Zn Se Zn Se Zn Se Zn Se Zn Se Zn Se Zn Se Zn Se Zn Se Zn Se Zn Se Zn Se Zn Se Zn Se Zn Se Zn Se Zn Se Zn Se Sn Se Se Sn Sn Se Se Sn Sn Se Se Sn Sn Se Se Sn Sn Se Se Sn Sn Se Se Sn Sn Se Se Sn Sn Se Se Sn Sn Se Se Sn Sn Se Se Sn Sn Se Se Sn Sn Se Se Sn Sn Se Se Sn Sn Se Se Sn Sn Se Se Sn Sn Se Se Sn Sn Se Se Sn Sn Se Se Sn Sn Se Se Sn Sn Se Se Sn Sn Se Se Sn Sn Se Se Sn Sn Se Se Sn Sn Se Se Sn", "substrate_atoms": 100, "positions_from_the_learned_potential_A": [[-5.99, -2.41, 7.8], [-3.99, -1.29, 7.16], [-7.98, -5.66, 9.23], [-5.99, -4.24, 9.33], [-5.99, -2.81, 11.33], [-7.98, -1.39, 11.29], [-7.98, -5.64, 13.3], [-5.99, -4.23, 13.3], [-5.99, -2.82, 15.3], [-7.98, -1.41, 15.3], [-7.98, -5.64, 17.29], [-5.99, -4.23, 17.29], [-5.99, -2.82, 19.29], [-7.98, -1.41, 19.29], [-7.98, -5.64, 21.26], [-5.99, -4.22, 21.3], [-6.0, -2.84, 23.33], [-8.0, -1.43, 23.25], [-7.99, -5.26, 24.84], [-5.98, -4.11, 25.4], [-5.99, 3.24, 7.8], [-7.99, -6.93, 7.16], [-7.98, -0.01, 9.23], [-5.99, 1.41, 9.33], [-5.99, 2.83, 11.33], [-7.98, 4.25, 11.29], [-7.98, -0.0, 13.3], [-5.99, 1.41, 13.3], [-5.99, 2.82, 15.3], [-7.98, 4.23, 15.3], [-7.98, -0.0, 17.29], [-5.99, 1.41, 17.29], [-5.99, 2.82, 19.29], [-7.98, 4.23, 19.29], [-7.99, 0.01, 21.25], [-5.99, 1.42, 21.3], [-6.0, 2.83, 23.3], [-8.0, 4.24, 23.3], [-8.02, 0.36, 24.81], [-6.02, 1.53, 25.37], [-2.0, -2.41, 7.8], [-7.99, 4.36, 7.16], [-3.99, -5.66, 9.23], [-2.0, -4.24, 9.33], [-1.99, -2.81, 11.33], [-3.99, -1.39, 11.29], [-3.99, -5.64, 13.3], [-2.0, -4.23, 13.3], [-2.0, -2.82, 15.3], [-3.99, -1.41, 15.3], [-3.99, -5.64, 17.29], [-2.0, -4.23, 17.29], [-2.0, -2.82, 19.29], [-3.99, -1.41, 19.29], [-3.99, -5.64, 21.25], [-2.0, -4.22, 21.3], [-2.0, -2.84, 23.34], [-4.0, -1.42, 23.26], [-4.0, -5.28, 24.81], [-2.02, -4.12, 25.41], [-5.99, -8.05, 7.8], [-3.99, -6.93, 7.16], [-3.99, -0.01, 9.23], [-2.0, 1.41, 9.33], [-5.99, -8.46, 11.33], [-7.98, -7.04, 11.29], [-3.99, -0.0, 13.3], [-2.0, 1.41, 13.3], [-5.99, -8.47, 15.3], [-7.98, -7.06, 15.3], [-3.99, -0.0, 17.29], [-2.0, 1.41, 17.29], [-5.99, -8.47, 19.29], [-7.98, -7.06, 19.29], [-4.0, 0.01, 21.25], [-5.99, -9.87, 21.3], [-5.99, -8.49, 23.31], [-7.98, -7.06, 23.28], [-4.02, 0.36, 24.83], [-6.0, -9.78, 25.38], [-9.98, -2.41, 7.8], [-7.99, -1.29, 7.16], [-7.98, 5.63, 9.23], [-9.98, -4.24, 9.33], [-9.98, -2.81, 11.33], [-3.99, -7.04, 11.29], [0.0, 0.0, 13.3], [-9.98, -4.23, 13.3], [-9.98, -2.82, 15.3], [-3.99, -7.06, 15.3], [0.0, 0.0, 17.29], [-9.98, -4.23, 17.29], [-9.98, -2.82, 19.29], [-3.99, -7.06, 19.29], [-0.01, -0.0, 21.27], [-9.98, -4.24, 21.29], [-9.99, -2.86, 23.31], [-4.0, -7.07, 23.25], [-3.98, -10.98, 24.97], [-9.97, -4.09, 25.4], [-8.42, -2.54, 48.84], [-7.8, 0.2, 48.56], [-8.8, -2.62, 46.13], [-7.42, 0.3, 45.86], [-7.25, -2.0, 43.07], [-5.84, 0.96, 42.74], [-6.84, -1.87, 40.35], [-6.25, 0.82, 40.02], [-8.32, -2.55, 37.29], [-7.72, 0.14, 36.96], [-8.72, -2.68, 34.57], [-7.32, 0.28, 34.24], [-7.11, -1.89, 31.38], [-5.78, 0.73, 31.29], [-6.86, -2.12, 28.68], [-6.02, 0.98, 28.57], [-2.43, -4.43, 48.84], [-1.81, -1.68, 48.56], [-2.81, -4.51, 46.13], [-1.44, -1.58, 45.86], [-9.24, 1.76, 43.07], [-7.84, 4.72, 42.74], [-8.83, 1.9, 40.35], [-8.24, 4.58, 40.02], [-2.33, -4.43, 37.29], [-1.74, -1.74, 36.96], [-2.74, -4.56, 34.57], [-1.33, -1.6, 34.24], [-9.11, 1.83, 31.45], [-7.7, 4.79, 31.02], [-8.66, 1.97, 28.77], [-8.16, 4.64, 28.33], [-6.42, -6.31, 48.84], [-5.8, -3.56, 48.56], [-6.8, -6.39, 46.13], [-5.43, -3.46, 45.86], [-5.25, -5.77, 43.07], [-3.85, -2.8, 42.74], [-4.84, -5.63, 40.35], [-4.25, -2.95, 40.02], [-6.32, -6.31, 37.29], [-5.73, -3.62, 36.96], [-6.73, -6.44, 34.57], [-5.32, -3.48, 34.24], [-5.16, -5.81, 31.42], [-3.76, -2.88, 31.12], [-4.77, -5.71, 28.69], [-4.19, -2.99, 28.39], [-6.42, 3.1, 48.84], [-9.79, -5.45, 48.56], [-6.8, 3.02, 46.13], [-9.42, -5.35, 45.86], [-5.25, 3.64, 43.07], [-7.84, -4.69, 42.74], [-8.83, -7.51, 40.35], [-8.24, -4.83, 40.02], [-6.32, 3.1, 37.29], [-9.72, -5.5, 36.96], [-6.73, 2.97, 34.57], [-9.31, -5.36, 34.24], [-9.09, -7.54, 31.34], [-7.79, -4.92, 31.17], [-8.81, -7.78, 28.65], [-8.1, -4.64, 28.49], [-4.43, -10.07, 48.84], [-3.8, -7.33, 48.56], [-4.81, -10.15, 46.13], [-3.43, -7.23, 45.86], [-11.24, -3.88, 43.07], [-9.84, -0.92, 42.74], [-10.83, -3.75, 40.35], [-10.24, -1.07, 40.02], [-4.32, -10.07, 37.29], [-3.73, -7.38, 36.96], [-4.73, -10.2, 34.57], [-3.33, -7.24, 34.24], [-11.13, -3.83, 31.49], [-9.7, -0.86, 31.11], [-10.74, -3.68, 28.82], [-10.1, -1.01, 28.41], [-4.43, -0.66, 48.84], [-3.8, 2.08, 48.56], [-4.81, -0.74, 46.13], [-3.43, 2.18, 45.86], [-3.26, -0.12, 43.07], [-5.84, -8.45, 42.74], [-2.85, 0.02, 40.35], [-6.25, -8.59, 40.02], [-4.32, -0.66, 37.29], [-3.73, 2.02, 36.96], [-4.73, -0.8, 34.57], [-3.33, 2.16, 34.24], [-3.16, -0.19, 31.43], [-5.77, -8.51, 31.25], [-2.77, -0.03, 28.71], [-6.1, -8.61, 28.5]], "relaxed_positions_A": [[-5.99, -2.41, 7.8], [-3.99, -1.29, 7.16], [-7.98, -5.66, 9.23], [-5.99, -4.24, 9.33], [-5.99, -2.81, 11.33], [-7.98, -1.39, 11.29], [-7.98, -5.64, 13.3], [-5.99, -4.23, 13.3], [-5.99, -2.82, 15.3], [-7.98, -1.41, 15.3], [-7.98, -5.64, 17.29], [-5.99, -4.23, 17.29], [-5.99, -2.82, 19.29], [-7.98, -1.41, 19.29], [-7.98, -5.64, 21.27], [-5.99, -4.22, 21.3], [-6.0, -2.84, 23.35], [-8.0, -1.43, 23.25], [-7.98, -5.27, 24.86], [-5.98, -4.11, 25.41], [-5.99, 3.24, 7.8], [-7.99, -6.93, 7.16], [-7.98, -0.01, 9.23], [-5.99, 1.41, 9.33], [-5.99, 2.83, 11.33], [-7.98, 4.25, 11.29], [-7.98, 0.0, 13.3], [-5.99, 1.41, 13.3], [-5.99, 2.82, 15.3], [-7.98, 4.23, 15.3], [-7.98, 0.0, 17.29], [-5.99, 1.41, 17.29], [-5.99, 2.82, 19.29], [-7.98, 4.23, 19.29], [-7.99, 0.01, 21.26], [-5.99, 1.43, 21.29], [-6.01, 2.83, 23.32], [-7.99, 4.24, 23.3], [-8.02, 0.37, 24.82], [-6.02, 1.53, 25.38], [-2.0, -2.41, 7.8], [-7.99, 4.36, 7.16], [-3.99, -5.66, 9.23], [-2.0, -4.24, 9.33], [-1.99, -2.81, 11.33], [-3.99, -1.39, 11.29], [-3.99, -5.64, 13.3], [-2.0, -4.23, 13.3], [-2.0, -2.82, 15.3], [-3.99, -1.41, 15.3], [-3.99, -5.64, 17.29], [-2.0, -4.23, 17.29], [-2.0, -2.82, 19.29], [-3.99, -1.41, 19.29], [-3.99, -5.63, 21.27], [-2.0, -4.21, 21.3], [-2.0, -2.84, 23.36], [-4.0, -1.42, 23.25], [-4.0, -5.27, 24.83], [-2.02, -4.11, 25.42], [-5.99, -8.05, 7.8], [-3.99, -6.93, 7.16], [-3.99, -0.01, 9.23], [-2.0, 1.41, 9.33], [-5.99, -8.46, 11.33], [-7.98, -7.04, 11.29], [-3.99, 0.0, 13.3], [-2.0, 1.41, 13.3], [-5.99, -8.47, 15.3], [-7.98, -7.06, 15.3], [-3.99, 0.0, 17.29], [-2.0, 1.41, 17.29], [-5.99, -8.47, 19.29], [-7.98, -7.06, 19.29], [-4.0, 0.01, 21.26], [-5.99, -9.87, 21.29], [-5.98, -8.49, 23.34], [-7.98, -7.07, 23.27], [-4.01, 0.36, 24.84], [-6.0, -9.78, 25.38], [-9.98, -2.41, 7.8], [-7.99, -1.29, 7.16], [-7.98, 5.63, 9.23], [-9.98, -4.24, 9.33], [-9.98, -2.81, 11.33], [-3.99, -7.04, 11.29], [0.0, 0.0, 13.3], [-9.98, -4.23, 13.3], [-9.98, -2.82, 15.3], [-3.99, -7.06, 15.3], [0.0, 0.0, 17.29], [-9.98, -4.23, 17.29], [-9.98, -2.82, 19.29], [-3.99, -7.06, 19.29], [-0.01, 0.0, 21.28], [-9.98, -4.23, 21.29], [-9.99, -2.86, 23.33], [-4.0, -7.07, 23.25], [-3.97, -11.01, 25.04], [-9.97, -4.09, 25.41], [-8.42, -2.58, 48.8], [-7.8, 0.17, 48.52], [-8.8, -2.66, 46.1], [-7.43, 0.27, 45.83], [-7.25, -2.04, 43.04], [-5.85, 0.93, 42.71], [-6.84, -1.9, 40.31], [-6.25, 0.78, 39.98], [-8.32, -2.58, 37.26], [-7.73, 0.11, 36.93], [-8.73, -2.71, 34.53], [-7.32, 0.25, 34.2], [-7.13, -1.97, 31.37], [-5.74, 0.87, 31.3], [-6.81, -2.04, 28.65], [-6.04, 0.98, 28.6], [-2.43, -4.46, 48.8], [-1.81, -1.72, 48.52], [-2.81, -4.54, 46.1], [-1.44, -1.62, 45.83], [-9.25, 1.73, 43.04], [-7.84, 4.69, 42.71], [-8.84, 1.86, 40.31], [-8.25, 4.55, 39.98], [-2.33, -4.46, 37.26], [-1.74, -1.77, 36.93], [-2.74, -4.59, 34.53], [-1.33, -1.63, 34.2], [-9.12, 1.82, 31.45], [-7.72, 4.74, 30.98], [-8.67, 1.94, 28.74], [-8.18, 4.65, 28.31], [-6.42, -6.34, 48.8], [-5.8, -3.6, 48.52], [-6.81, -6.42, 46.1], [-5.43, -3.5, 45.83], [-5.25, -5.8, 43.04], [-3.85, -2.84, 42.71], [-4.85, -5.66, 40.31], [-4.26, -2.98, 39.98], [-6.32, -6.34, 37.26], [-5.73, -3.65, 36.93], [-6.73, -6.47, 34.53], [-5.33, -3.51, 34.2], [-5.14, -5.79, 31.42], [-3.76, -2.88, 31.11], [-4.74, -5.71, 28.67], [-4.18, -2.96, 28.41], [-6.42, 3.07, 48.8], [-9.8, -5.48, 48.52], [-6.81, 2.99, 46.1], [-9.42, -5.38, 45.83], [-5.25, 3.61, 43.04], [-7.84, -4.72, 42.71], [-8.84, -7.54, 40.31], [-8.25, -4.86, 39.98], [-6.32, 3.07, 37.26], [-9.72, -5.54, 36.93], [-6.73, 2.93, 34.53], [-9.32, -5.4, 34.2], [-9.12, -7.61, 31.35], [-7.75, -4.79, 31.18], [-8.78, -7.68, 28.63], [-8.12, -4.65, 28.5], [-4.43, -10.1, 48.8], [-3.81, -7.36, 48.52], [-4.81, -10.18, 46.1], [-3.43, -7.26, 45.83], [-11.24, -3.92, 43.04], [-9.84, -0.95, 42.71], [-10.83, -3.78, 40.31], [-10.24, -1.1, 39.98], [-4.33, -10.1, 37.26], [-3.74, -7.42, 36.93], [-4.73, -10.24, 34.53], [-3.33, -7.28, 34.2], [-11.14, -3.86, 31.5], [-9.71, -0.91, 31.1], [-10.74, -3.72, 28.81], [-10.11, -1.02, 28.42], [-4.43, -0.7, 48.8], [-3.81, 2.05, 48.52], [-4.81, -0.78, 46.1], [-3.43, 2.15, 45.83], [-3.26, -0.15, 43.04], [-5.85, -8.48, 42.71], [-2.85, -0.02, 40.31], [-6.25, -8.62, 39.98], [-4.33, -0.7, 37.26], [-3.74, 1.99, 36.93], [-4.73, -0.83, 34.53], [-3.33, 2.13, 34.2], [-3.13, -0.17, 31.43], [-5.78, -8.52, 31.25], [-2.77, -0.05, 28.68], [-6.11, -8.58, 28.52]], "largest_force_eV_per_A": 0.047}, "run_times": ["structure search with the learned potential PET-MAD and D3 (196 atoms): 258 s on 16 vCPUs (Intel Xeon).", "r²SCAN+rVV10 potentials and edges of a bulk crystal in our DFT code, 2 runs (2 to 8 atoms): 5 to 18 s each on 16 vCPUs (AMD EPYC, Intel Xeon).", "HSE06 band edges of a bulk crystal in our DFT code, 2 runs (2 to 8 atoms): 6 to 15 s each on 16 vCPUs (AMD EPYC).", "r²SCAN+rVV10 relaxation of a slab in our DFT code, 3 runs (96 to 196 atoms): 81 to 788 s each on 16 vCPUs (AMD EPYC).", "r²SCAN+rVV10 single point of a slab in our DFT code, 3 runs (96 to 196 atoms): 31 to 386 s each on 16 vCPUs (AMD EPYC)."]}